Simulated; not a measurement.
{"formula": "Ti3Nb3Ge2", "space_group": "R32", "property": "Bader charges", "method": {"name": "r²SCAN, with Bader's analysis of the density", "program": "our DFT code", "known_error": "In our tests on over 100 crystals, our DFT code's and VASP's mean charges of an element differed by 0.01 e in the median, and by about 0.3 e at most, in perchlorates, where our DFT code's match a calculation with all the electrons."}, "notes": ["A Bader charge is not an oxidation state: in a salt it's usually smaller, and in an alloy it also counts how the atoms share the space.", "Our own script averages the atoms' charges, and gives any maximum of the density on a bond between two like atoms of a non-metal or metalloid to those atoms.", "Electrons between the atoms, as in an electride, count as an atom's unless the density has a maximum there."], "caution": "The crystal's structure or ground state is in some doubt; see the notes after the results.", "structure": {"cell": {"a": 7.198, "c": 8.831}, "sites": [["Ti", "9d", 0.7452, 0, 0], ["Nb", "9e", 0.2478, 0, 0.5], ["Ge", "6c", 0, 0, 0.2493]], "relaxed_in": "r²SCAN", "starting_structure": "a guess, made by putting other elements into another crystal's structure, and relaxing or resizing it with learned potentials"}, "values": {"mean_charges_e": {"Ti": 0.99, "Nb": 0.0, "Ge": -1.49}, "mean_basin_volumes_Å3": {"Ti": 11.6, "Nb": 18.3, "Ge": 21.2}}, "ground_state": {"method": "r²SCAN", "program": "our DFT code", "energy_above_hull_meV_per_atom": 95, "magnetic_order": "ferromagnetic", "kind_of_order_is_decided_in_this_method": false}, "notes_on_the_results": {"notes": ["The remaining notes are on the crystal's structure and ground state.", "The magnetic order is undecided, since the lowest states are too close to rank with confidence. DFT often gives a metal weak moments that the real one lacks, so this one's may not be real."]}, "run_times": {"this_property": ["Our DFT code, r²SCAN single point with Bader charges (8 atoms, 864 k-points, spin-polarised): 66 s on 16 vCPUs (AMD EPYC)."]}}